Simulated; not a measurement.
{"formula": "RhTeAt", "space_group": "C2/m", "property": "electric field gradients and quadrupole couplings", "method": {"name": "r²SCAN+rVV10", "program": "dft", "known_error": "In our tests on 74 crystals, 83 quadrupole couplings of various elements lay typically 10% from the measured ones, and within 25% four times in five, though small ones can be far off."}, "notes": ["The gradients are for atoms at rest. Vzz is the tensor's principal value of largest size.", "Spin–orbit coupling is left out, which can move the gradients at and beside Te and At. In our tests it moved some heavy elements' by next to nothing, and Bi's in Bi₂Se₃ by over half.", "We haven't compared a gradient at At with measurement, so the known error doesn't cover it.", "The remaining notes are on the crystal's structure and ground state.", "Nearly all the compounds of At from which the hull is built are copies of like elements' compounds, so a missing competing phase is likelier than usual.", "Spin–orbit coupling, left out unless a result names it, is strong in At. In our r²SCAN tests it raised four astatides' formation energies by 0.2 eV per At atom, lowered KAtF₄'s by as much, and narrowed the astatides' gaps by up to 0.9 eV.", "With spin–orbit coupling a gap in r²SCAN+rVV10 is usually too narrow, so it needn't be nearer the real one than the gap without."], "caution": "Some of these results are doubtful; see the notes after them.", "structure": {"cell": {"a": 14.383, "b": 3.924, "c": 7.051, "beta": 118.79}, "sites": [["Rh", "4i", 0.2495, 0, 0.2387], ["Te", "4i", 0.1473, 0, 0.8196], ["At", "4i", 0.3782, 0, 0.7012]], "relaxed_in": "r²SCAN+rVV10", "starting_structure": "a guess, made by putting other elements into another crystal's structure, with its cell estimated from like compounds, by learned potentials and a fit to DFT's volumes"}, "values": {"sites": {"Rh": {"Vzz_1e21_V_per_m2": -2.17, "asymmetry": 0.4}, "Te": {"Vzz_1e21_V_per_m2": -10.2, "asymmetry": 0.84}, "At": {"Vzz_1e21_V_per_m2": 31.3, "asymmetry": 0.51, "Vzz_axis": "at 48° to its shortest bond (to Rh)"}}}, "ground_state": {"method": "r²SCAN+rVV10", "program": "dft", "energy_above_hull_meV_per_atom": 6, "magnetic_order": "none"}, "notes_on_the_results": {"notes": ["By Löwdin's projections, At's p orbital along the axis of Vzz holds 1.64 electrons, and the two across it 1.72 each on average. These counts move charge from anions to cations, so they compare only between sites with like neighbours, and to about 0.03 electron. In our tests an imbalance of under 0.2 electron followed the gradient poorly.", "Where the asymmetry is near 1, Vzz's sign and axis say little.", "The remaining notes are on the crystal's structure and ground state.", "In r²SCAN+rVV10, a gap as narrow as this crystal's is often half the real one, or less.", "Spin–orbit coupling takes the ground state's density of states at the Fermi level from 0.00 to 0.15 per eV per atom."]}, "run_times": {"this_property": ["r²SCAN+rVV10 single point with electric field gradients (6 atoms, 240 k-points): 21 s on 4 vCPUs (Intel Xeon).", "r²SCAN+rVV10 single point (6 atoms, 240 k-points): 36 s on 4 vCPUs (Intel Xeon).", "Together these used 3.8 vCPU-minutes."]}}